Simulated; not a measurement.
{"formula": "MgFe5Rh6", "space_group": "Immm", "property": "orbital make-up of the electronic states", "method": {"name": "r²SCAN, with Löwdin's projections of the states", "program": "our DFT code", "known_error": "In our tests on 61 crystals, our DFT code and VASP agreed within 0.05 eV on a centre and 1 point on a share nine times in ten, but another choice of orbitals often changes a share by 10 to 60% of itself, and typically moves a centre by 0.1 eV, or by 0.3 for an early metal's d and 0.7 for a metal's p."}, "notes": ["Our DFT code projects the states on free atoms' orbitals, made orthogonal by Löwdin's method, and our own script averages over energy, so counts and shares are approximate.", "A shell's centre is the mean energy of the middle 80% of its filled states, over all its element's atoms, and its marks are the means around their 10% and 90% points. Its count includes its share of the bonds, so a formally empty shell has one too.", "Energies are from the Fermi level, and states are counted down to −12 eV. A shell may have gaps between its marks, so its centre is a mean and needn't be a level. Weight in a distant band can pull a mark far out, and the centre too.", "Densities of states are of both spins, and are converged to about 5%, except beside narrow peaks and in dips. Those at the Fermi level are averaged over about 0.1 eV, so beside a steep edge they take in its tail.", "The rest of the states lies in shells that aren't named, such as most elements' outer s, or in no orbital, as between the atoms. Most metals' empty p shells aren't projected on, so their neighbours' counts and shares take in part of that weight.", "The remaining notes are on the crystal's structure and ground state.", "r²SCAN can give a metal moments that are too large, or that the real one lacks, and can choose the wrong order."], "caution": "The crystal's structure or ground state is in some doubt; see the notes after the results.", "structure": {"cell": {"a": 4.257, "b": 6.008, "c": 12.756}, "sites": [["Mg", "2a", 0, 0, 0], ["Fe", "2d", 0.5, 0, 0.5], ["Fe", "4i", 0, 0, 0.3332], ["Fe", "4j", 0.5, 0, 0.1651], ["Rh", "4h", 0, 0.2429, 0.5], ["Rh", "8l", 0, 0.2537, 0.1696]], "relaxed_in": "r²SCAN", "starting_structure": "a guess, made by putting other elements into another crystal's structure, and relaxing or resizing it with learned potentials"}, "values": {"filled_shells": {"Fe 3d": {"electrons_per_atom": 6.4, "centre_eV": -4.13, "lower_mark_eV": -5.8, "upper_mark_eV": -1.8}, "Rh 4d": {"electrons_per_atom": 8.5, "centre_eV": -3.17, "lower_mark_eV": -5.4, "upper_mark_eV": -1.5}}, "states_at_the_fermi_level_per_eV_per_atom": 0.53, "mean_states_per_eV_per_atom_in_ranges_from_the_fermi_level": {"−1.5 to 0 eV": 0.53, "−0.3 to 0 eV": 0.27, "0 to 0.3 eV": 0.87, "0 to 1.5 eV": 1.2}, "shares_at_the_fermi_level_percent": {"Fe 3d": 72, "Rh 4d": 17, "the rest": 11}, "states_at_the_fermi_level_per_eV_per_atom_of_its_element": {"Fe 3d": 0.91, "Rh 4d": 0.18}}, "ground_state": {"method": "r²SCAN", "program": "our DFT code", "energy_above_hull_meV_per_atom": 0, "magnetic_order": "ferromagnetic"}, "notes_on_the_results": {"notes": ["Within 1.5 eV of the Fermi level the density of states, per eV and atom and averaged over about 0.1 eV, is highest (1.54) at −1.45 eV. Within 1.5 eV of the Fermi level it is lowest (0.12) at −0.45 eV.", "The remaining notes are on the crystal's structure and ground state.", "The ground state leaves out spin–orbit coupling, which is strong on Rh, and can change or remove the moments, and with them the order and any gap."]}, "run_times": {"this_property": ["Our DFT code, r²SCAN single point with density of states (12 atoms, 9×9×9 k-mesh, 16×16×16 k-mesh for the density of states, spin-polarised): 2.2 min on 16 vCPUs (AMD EPYC)."]}}